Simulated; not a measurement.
{"reaction": "IrCl(CO)2 + CH3OH → IrH(CH3O)Cl(CO)2", "what": "Oxidative addition in the gas: the metal inserts into the O–H bond of CH3OH.", "about": "One reaction of two uncharged molecules in the gas. The first is a precursor for atomic layer or chemical vapour deposition, a fragment of one or the product of its earlier exchanges, and the other a co-reactant, etchant, by-product or radical that it may meet. Such reactions run where doses overlap, and are only analogues of those on a surface. The reaction was listed by rule, so the same pair may react faster in another way, and its molecules may never have been made. Each is taken as a monomer, though some, such as BH3 and many of Al's, dimerise. Formulas show which atoms are joined, and no multiple bonds.", "method": {"program": "PySCF 2.15.1, in Gaussian basis sets with density fitting. Elements beyond Kr have scalar-relativistic core potentials, and lighter ones no relativity.", "search": "The learned potential OrbMol-v2 searched each molecule's shapes, conformers and spins. It sought the path from random guesses with the bonds half made, and by drawing the free molecules together, and followed each saddle down on both sides. Isomers of one complex are taken to interconvert freely.", "structures": "The lowest few forms of each molecule and the lowest path's saddles were relaxed in ωB97X-D3(BJ), in def2-TZVP with def2-SVP on C and H. So were that path's intermediates, and the reactants' complex and the deepest one where the potential binds them by over 34 kJ/mol, in one whole spin. That functional also gave the harmonic vibrations (by finite differences), the dipoles, the Mayer bond orders and the Hirshfeld charges, whose free atoms are spherical, spin-restricted Hartree–Fock ones.", "energies": "Single points on those structures in def2-TZVPD, with no counterpoise correction. ωB97M-V is the main method, and each molecule has the spin that is lowest in it. Open shells are unrestricted, and so is a singlet saddle, pair's complex or molecule with a partly filled d shell, where ωB97X-D3(BJ) finds that lower. Those states were tested for stability only in that functional, from which the others start. The d⁰ molecules of Cr, Ru and Os were tested too, unless a doubt says otherwise, but are taken as open shells only where all four functionals prefer that by 8 kJ/mol or more, since exact exchange favours it. Other singlet molecules are restricted and untested. r²SCAN has no exact exchange, and usually puts barriers too low. Spin–orbit coupling is left out, but for the levels of free O, OH and halogen atoms, which are from separate first-order PBE0 runs in our DFT code.", "CCSD(T)": "On restricted Hartree–Fock orbitals with a frozen core, in def2-TZVPP, plus MP2's change on going to def2-QZVPP. It isn't extrapolated to a complete basis. Transition metals' outer s and p shells, and the d shells of Ga to Br and In to I, are correlated in these valence bases with no counterpoise correction, which overbinds their saddles and complexes (by up to 26 kJ/mol, or 39%, in a few tests in MP2).", "thermal_terms": "Ideal gases at 1 bar, of rigid rotors with unscaled harmonic vibrations, each in one conformer. The entropy of modes under about 100 cm⁻¹ is damped by Grimme's formula. All the methods share these terms.", "rates": "Transition-state theory from the free reactants over each saddle, with Eckart's tunnelling. That is in series with their meeting, as hard spheres 5 Å across, and with the products' parting, by detailed balance with such a meeting (or for a single product, with its falling apart at kT/h). They're forward rates, in the limit of high pressure, with any complex in a steady state. An error of 10 kJ/mol changes one eightfold at 300 °C. The shared entropies' error can be tenfold too, and isn't in the spread."}, "known_errors": ["Against measurements on small molecules, ωB97M-V missed three of our five marks. Its reaction enthalpies are off by 7 kJ/mol on average (8%) in 27 cases with no transition metal, which passed, and by 20 (24%) in 14 with one, which missed. Its 16 rates of abstraction are off threefold on average, which passed. Its 12 other rates are off twentyfold, and their changes between like cases by 106%, which missed. The worst are its only two of transition metals: Ti(NMe2)4 with NH3 is ten million times too slow, for no known reason, and Fe(CO)4 with H2, which changes spin, 20,000 times too fast. Its 20 activation energies are off by 7 kJ/mol (42%), which missed. In that order CCSD(T), which lacks that Ti case, is off by 6%, 16%, elevenfold, eightfold and 21%. Four more cases have no calculated rate. Nearly all the rates are of silanes and germanes, and none is of Mo, W, Ru, Rh or Ir, nor of an exchange between centres, a silylation, an addition to an oxo or a transfer of O.", "In 47 random cases with a rate, most of them small, a separate search from other random starts gave one over ten times higher in 1 (2%), by 300,000 times, and over ten times lower in 2.", "DFT refines only the potential's lowest saddle for a stage, unless that fails. "], "molecules": {"IrCl(CO)2": {"spin": "singlet", "charges_e": ["Ir +0.11"], "dipole_D": 1.59, "symmetry_number": 2}, "CH3OH": {"spin": "singlet", "reacting_bonds": ["O–H 0.96 Å, order 0.98"], "charges_e": ["O -0.26"], "dipole_D": 1.78, "symmetry_number": 1}, "IrH(CH3O)Cl(CO)2": {"spin": "singlet", "reacting_bonds": ["Ir–O 1.94 Å, order 0.80", "Ir–H 1.54 Å, order 0.90"], "charges_e": ["Ir +0.25"], "dipole_D": 3.01, "symmetry_number": 1}}, "the_parted_bond_in_the_product": "O–H 2.93 Å, order 0.05", "reaction_enthalpy_at_298_K_kJ_mol": {"ωB97M-V": -39.2, "PW6B95-D3(BJ)": -27.3, "PBE0-D3(BJ)": -31.6, "r²SCAN-D4": -49.5, "CCSD(T)": -34.1, "range": "22.2 kJ/mol, 61% of their mean size", "signs": "agree"}, "of_which_zero_point_kJ_mol": 0.0, "reaction_entropy_at_298_K_J_mol_K": -169.3, "ωB97M-V_reaction_free_energy_at_1_bar_kJ_mol": {"100 °C": 24.1, "200 °C": 41.0, "300 °C": 57.7, "400 °C": 74.1}, "paths": [{"whole_spin": "singlet", "tries": 256, "path": "The lowest found. A lower one may exist.", "stages": [{"saddle_between": "the reactants' complex and the product, by descents in DFT", "imaginary_mode_cm-1": "1168i", "enthalpy_over_the_free_reactants_at_298_K_kJ_mol": {"ωB97M-V": 34.3, "PW6B95-D3(BJ)": 38.5, "PBE0-D3(BJ)": 33.3, "r²SCAN-D4": 13.1, "CCSD(T)": 32.6, "range": "25.4 kJ/mol, 84% of their mean size", "signs": "agree"}, "of_which_zero_point_kJ_mol": -5.0, "entropy_at_298_K_J_mol_K": -172.7, "parting": ["O–H 1.51 Å, order 0.28"], "forming": ["Ir–O 2.03 Å, order 0.59", "Ir–H 1.60 Å, order 0.70"], "charge_on_the_first_reactants_atoms_e": 0.06, "structure_Å": "Ir 0.00 0.00 0.00; C -1.23 -0.65 1.27; O -1.96 -1.12 2.01; C 1.17 0.67 1.32; O 1.86 1.10 2.11; Cl -1.52 -0.54 -1.65; C 1.35 0.06 -2.73; H 0.66 0.80 -3.17; H 2.35 0.17 -3.19; H 0.95 -0.94 -2.96; O 1.51 0.28 -1.34; H 1.24 -0.91 -0.44"}], "lowest_complexes_found": [{"what": "the reactants' complex", "enthalpy_over_the_free_reactants_at_298_K_kJ_mol": {"ωB97M-V": -123.6, "PW6B95-D3(BJ)": -113.1, "PBE0-D3(BJ)": -115.1, "r²SCAN-D4": -117.2, "range": "10.5 kJ/mol, 9% of their mean size", "signs": "agree"}, "entropy_at_298_K_J_mol_K": -163.2, "parting": ["O–H 0.98 Å, order 0.91"], "forming": ["Ir–O 2.14 Å, order 0.33", "Ir–H 2.48 Å, order 0.00"], "charge_on_the_first_reactants_atoms_e": -0.22}]}], "rates": {"°C": [100, 200, 300, 400], "log10_rate_constant_cm3_per_molecule_and_s": {"ωB97M-V": [-19.8, -18.8, -18.0, -17.4], "PW6B95-D3(BJ)": [-20.4, -19.2, -18.4, -17.8], "PBE0-D3(BJ)": [-19.7, -18.7, -17.9, -17.4], "r²SCAN-D4": [-16.9, -16.4, -16.1, -15.8], "CCSD(T)": [-19.6, -18.6, -17.9, -17.3], "range": [3.5, 2.8, 2.3, 2.0]}, "ωB97M-V_log10_chance_per_collision": [-10.4, -9.4, -8.7, -8.2], "ωB97M-V_limited_at_300_°C_by": "a saddle", "ωB97M-V_tunnelling_factor_at_the_highest_saddle": [2.6, 1.8, 1.5, 1.3]}, "doubts": ["A single product has to lose its energy in collisions, so at a reactor's low pressure the rate can be far lower, or the product may fall apart in another way.", "Some of these results are doubtful; see the notes after them."], "notes_on_the_results": {"doubts": ["At 100 °C and 1 bar a complex's free energy in ωB97M-V is 62 kJ/mol under both the free reactants' and the products'. So once collisions have cooled it the pair can be held there, and the products may come far more slowly than this rate, which counts only free reactants."]}, "run_times": ["search over shapes, conformers and spins, with the learned potential OrbMol-v2, 3 runs (6 to 12 atoms): 12 to 70 s each on 4 vCPUs (AMD EPYC).", "ωB97X-D3(BJ) relaxations and vibrations, and single points in four functionals, in PySCF (6 atoms): 1,696 s on 16 vCPUs (AMD EPYC).", "ωB97X-D3(BJ) relaxations and vibrations, and single points in four functionals, in PySCF (6 atoms): 31 s on 4 vCPUs (AMD EPYC).", "ωB97X-D3(BJ) relaxations and vibrations, and single points in four functionals, in PySCF (12 atoms): 990 s on 8 vCPUs (Intel Xeon).", "search for a reaction's path, with the learned potential OrbMol-v2, 3 runs (12 atoms): 182 to 557 s each on 16 vCPUs (AMD EPYC, Intel Xeon).", "ωB97X-D3(BJ) saddle search and vibrations, and single points in four functionals, in PySCF (12 atoms): 1,741 s on 8 vCPUs (AMD EPYC).", "ωB97X-D3(BJ) relaxation of a complex, its vibrations, and single points in four functionals, in PySCF (12 atoms): 1,001 s on 8 vCPUs (AMD EPYC).", "CCSD(T) in a triple-zeta basis, and MP2 in that and a quadruple-zeta one, in PySCF, 2 runs (12 atoms): 2,052 to 2,177 s each on 16 vCPUs (AMD EPYC).", "CCSD(T) in a triple-zeta basis, and MP2 in that and a quadruple-zeta one, in PySCF (6 atoms): 553 s on 8 vCPUs (AMD EPYC).", "CCSD(T) in a triple-zeta basis, and MP2 in that and a quadruple-zeta one, in PySCF (6 atoms): 21 s on 4 vCPUs (AMD EPYC)."]}